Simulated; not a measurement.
{"title": "Electromigration barriers: the Lu vacancy in Al3Lu", "crystal": {"formula": "Al3Lu", "structure": "L12", "space group": "Pm-3m (221)", "r²SCAN conventional cell's edges in Å, and its angles": [4.16, 4.16, 4.16, 90.0, 90.0, 90.0]}, "method": "Plane-wave PAW DFT in our DFT code, in a periodic cell of 108 sites, at the perfect crystal's lattice at 0 K, with no spin–orbit coupling or zero-point energy. The learned potential PET-MAD proposed the starting structures, and gives none of the values. Structures and vibrations are r²SCAN's, without spin, with 0.25 eV of Gaussian smearing and k-points about 0.25 Å⁻¹ apart. Energies are single points on an interpolated mesh that is three times as fine, extrapolated from 0.15 eV of smearing to none, each with a search for lower electronic and magnetic states at 0.36 Å⁻¹. PBEsol and RPBE take those structures, scaled to their own volumes of the crystal. The smooth cutoff's middle is 360 eV in r²SCAN and 360 eV in the others. Each energy is corrected to zero pressure, by r²SCAN's stress and bulk modulus.", "lab_check": "This method missed its lab check. The main method differed from the measured values of 12 energies of vacancies' formation and migration by 12% on average; 5 elements' activation energies of self-diffusion by 3% on average; 5 elements' diffusion coefficients at high temperatures by a factor of 6.9 on average (all too low); 7 tracers' activation energies in compounds by 27% on average (5 too high); and 4 tracers' diffusion coefficients in compounds by a factor of 110 on average (all too low). Those are in Al, Co, Cu, Mo, MoSi2, Ni2Si, Ni3Al, NiAl, TiAl and W, and we found no firm value for Ru, Rh or Ir. Only the compounds' tracers were outside our limits. Compounds were taken as exactly stoichiometric, though a slight excess of one element can move their energies by more than these misses.", "our_tests": "In r²SCAN, in five or six crystals of high symmetry, cells of over twice the size moved 24 single defects' formation energies by 2% on average (0.13 eV at most), and 10 vacancies' barriers by 2% (0.08 eV). One of those cells' 9 searches for an interstitial missed its lowest form, by 0.2 eV. Denser k-points moved such energies by under 1% on average, and prefactors by up to threefold. A second search, on another potential, repeated 20 of 20 defects' barriers, and VASP's single points differed on 13 by under 1% on average (0.04 eV at most). A search can still miss a lower form or route. ", "about": "As this defect travels it carries 1 Lu atom the other way. A migration barrier is the highest saddle of the lowest route found on which the defect advances without end, over the lowest form that has the same atoms, which needn't lie on that route. How much it carries depends on its number too, so the activation energy adds its formation energy, with atoms taken from or given to the bulk. That is an effective energy at 300 °C, with the chemical potentials that the bulk's single defects set at the exact composition. Rates are from classical harmonic transition-state theory, with the forms in equilibrium with each other, and are poor for barriers under about 0.15 eV. All methods use r²SCAN's vibrations of all the free atoms, in which any mode under 1.0 THz counts as that, but for a saddle's unstable one. Diffusion is that of a walk on the listed hops. A hop with no prefactor of its own takes that of r²SCAN's limiting one, and a form with no vibrations of its own takes the entropy of r²SCAN's lowest. The walk's count of parallel paths can be threefold off. The temperatures stand for a working chip, an accelerated test and the hottest step in making its wiring, at zero pressure. The current's force isn't calculated here. Lengths are in Å, volumes in Å³, charges in e and moments in μB. Bader charges are rough, and are left out where the program found their basins unstable.", "search": {"about": "The potential tried hops of near atoms of either element into an empty site, and of two in a chain where one alone fell back. The defect had to stay within about 5 Å across, with at most three further misplaced atoms or empty sites. It sought no saddle over 7 eV. r²SCAN screened the likely hops by single points, and refined the lowest routes by climbing-image elastic bands.", "on the potential": {"forms": 5, "elastic bands": 16}, "in r²SCAN": {"single points": 8, "relaxations": 3, "elastic bands": 2}}, "effective formation energy of its lowest form, eV": {"r²SCAN": 1.31, "PBEsol": 1.35, "RPBE": 1.1, "spread": "0.24 eV, or 19% of their mean size"}, "supercell": [[12.4798, 0.0, 0.0], [0.0, 12.4798, 0.0], [0.0, 0.0, 12.4798]], "perfect crystal, in r²SCAN": {"Al": {"mean Bader charge": -0.38, "mean Bader volume": 18.9}, "Lu": {"mean Bader charge": 1.15, "mean Bader volume": 15.3}}, "forms, with energies over each method's lowest": [{"form": 1, "energy, eV": {"r²SCAN": 0.0, "PBEsol": 0.0, "RPBE": 0.0}, "in r²SCAN": {"parts": [{"part": "Lu vacancy", "neighbours": {"Al": "12 at 2.84"}, "neighbours in the perfect cell": {"Al": "12 at 2.94"}, "neighbours' mean Bader charges": {"Al": -0.28}}], "structure": {"elements, in order": "Al81Lu26", "positions": [[0.0, 2.0097, 2.0096], [2.0094, 2.0096, 0.0001], [2.0092, 0.0002, 2.0094], [0.0, 2.0834, 6.2398], [2.0696, 2.0695, 4.1495], [2.0831, 0.0, 6.2397], [-0.0002, 2.0096, 10.4702], [2.0695, 2.0695, 8.3301], [2.009, -0.0001, 10.4703], [-0.0002, 6.2398, 2.0834], [2.0833, 6.2399, 0.0001], [2.0694, 4.1493, 2.0694], [0.0001, 6.2399, 6.2398], [2.0776, 6.2399, 4.1566], [2.0776, 4.1568, 6.2399], [0.0001, 6.2399, 10.3963], [2.0775, 6.2399, 8.323], [2.0695, 4.1495, 10.4103], [-0.0001, 10.47, 2.0097], [2.0095, 10.47, -0.0002], [2.0694, 8.3303, 2.0694], [-0.0001, 10.3963, 6.2399], [2.0694, 10.4103, 4.1496], [2.0776, 8.3231, 6.2398], [0.0, 10.4702, 10.4702], [2.0695, 10.4103, 8.3303], [2.0697, 8.3303, 10.4104], [4.1496, 2.0694, 2.0695], [6.2399, 2.0833, 0.0001], [6.2398, -0.0002, 2.0831], [4.1566, 2.0773, 6.2398], [6.2397, 2.0774, 4.1567], [6.2399, 0.0, 6.2399], [4.1496, 2.0694, 10.4103], [6.2399, 2.0773, 8.323], [6.2397, -0.0001, 10.3966], [4.1567, 6.2398, 2.0773], [6.2398, 6.2398, -0.0001], [6.2397, 4.1568, 2.0774], [4.158, 6.2399, 6.24], [6.2398, 6.2399, 4.1579], [6.2397, 4.1577, 6.2399], [4.1566, 6.2399, 10.4023], [6.2397, 6.2399, 8.3221], [6.2398, 4.1567, 10.4023], [4.1493, 10.4103, 2.0693], [6.2399, 10.3965, 0.0001], [6.2398, 8.3229, 2.0774], [4.1567, 10.4024, 6.24], [6.2398, 10.4022, 4.1567], [6.2398, 8.3219, 6.2399], [4.1496, 10.4102, 10.4103], [6.2399, 10.4024, 8.3231], [6.2397, 8.3229, 10.4023], [8.33, 2.0694, 2.0694], [10.4703, 2.0098, -0.0001], [10.4701, 0.0, 2.0095], [8.3231, 2.0775, 6.2399], [10.4101, 2.0694, 4.1492], [10.3963, -0.0001, 6.2397], [8.3301, 2.0695, 10.4103], [10.4102, 2.0694, 8.3302], [10.4701, 0.0001, 10.4699], [8.3231, 6.2398, 2.0774], [10.3964, 6.24, 0.0], [10.4103, 4.1496, 2.0694], [8.3216, 6.2399, 6.2399], [10.4021, 6.2399, 4.1567], [10.4022, 4.1569, 6.2399], [8.3232, 6.2398, 10.4023], [10.4023, 6.2399, 8.323], [10.4102, 4.1496, 10.4103], [8.3302, 10.4103, 2.0693], [10.4703, 10.4701, 0.0], [10.4102, 8.3302, 2.0695], [8.323, 10.4022, 6.2399], [10.4101, 10.4102, 4.1494], [10.4022, 8.3228, 6.2398], [8.3302, 10.4102, 10.4104], [10.4102, 10.4103, 8.3301], [10.4102, 8.3302, 10.4103], [-0.0003, 0.0, 4.1721], [-0.0001, 0.0, 8.307], [0.0, 4.1727, -0.0001], [0.0, 4.1567, 4.1567], [0.0, 4.1566, 8.3231], [0.0, 8.3072, -0.0001], [0.0, 8.3232, 4.1566], [0.0, 8.3232, 8.3231], [4.1721, 0.0, 0.0], [4.1564, -0.0001, 4.1564], [4.1564, 0.0, 8.3233], [4.1565, 4.1565, 0.0], [4.1521, 4.1522, 4.1521], [4.1521, 4.152, 8.3278], [4.1567, 8.3232, 0.0], [4.152, 8.3276, 4.1521], [4.1522, 8.3277, 8.3277], [8.3078, 0.0, -0.0001], [8.3229, 0.0, 4.1565], [8.3232, -0.0001, 8.3233], [8.3232, 4.1565, 0.0], [8.3274, 4.152, 4.1521], [8.3274, 4.1521, 8.3276], [8.3231, 8.3231, -0.0001], [8.3274, 8.3276, 4.1521], [8.3275, 8.3276, 8.3277]]}}}, {"form": 2, "energy, eV": {"r²SCAN": 3.04, "PBEsol": 2.81, "RPBE": 2.48}, "in r²SCAN": {"parts": ["Lu vacancy", "Al on Lu's site", "Lu on Al's site"], "the parts' distances from each other, from an antisite's lattice site": [4.16, 2.94, 2.94]}}, {"form": 3, "energy, eV": {"r²SCAN": 4.02, "PBEsol": 3.61, "RPBE": 3.22}, "in r²SCAN": {"parts": ["Al vacancy", "Al on Lu's site", "Al on Lu's site", "Lu on Al's site"], "the parts' distances from each other, from an antisite's lattice site": [2.94, 2.94, 4.16, 4.16, 2.94, 2.94]}}], "hops, with energies likewise": [{"hop": 1, "from form": 2, "to form": 1, "moves": ["Al goes 2.93 Å along about ⟨011⟩, from Lu's site to Al's site", "Lu goes 2.59 Å along about ⟨01-1⟩, from Al's site to Lu's site"], "saddle, eV": {"r²SCAN": 3.32, "PBEsol": 3.07, "RPBE": 2.72}}, {"hop": 2, "from form": 2, "to form": 3, "moves": ["Al goes 2.33 Å along about ⟨011⟩, from Al's site to Lu's site"], "saddle, eV": {"r²SCAN": 4.04, "PBEsol": 3.61, "RPBE": 3.22}, "r²SCAN Vineyard prefactor from form 1, THz": 420.0}], "directions": {"in any direction": {"the hops in one period of r²SCAN's route, each in some orientation and sense": [2, 2, 1, 1], "limiting hop": {"r²SCAN": 2, "PBEsol": 2, "RPBE": 2}, "migration barrier, eV": {"r²SCAN": 4.04, "PBEsol": 3.61, "RPBE": 3.22, "spread": "0.82 eV, or 23% of their mean size"}, "activation energy, with its formation, eV": {"r²SCAN": 5.35, "PBEsol": 4.96, "RPBE": 4.32, "spread": "1.03 eV, or 21% of their mean size"}, "r²SCAN migration volume": 15.1, "rates": {"r²SCAN unstable mode, i THz": 2.2, "r²SCAN Vineyard prefactor from form 1, in the fixed cell, THz": 420.0, "prefactor with thermal expansion, as used, THz": 26000.0, "log10 of the passages over one such saddle each way, per second, over the number of defects in the lowest form": {"100 °C": {"r²SCAN": -38.1, "PBEsol": -32.4, "RPBE": -27.0, "spread": 11.1}, "300 °C": {"r²SCAN": -19.1, "PBEsol": -15.3, "RPBE": -11.9, "spread": 7.2}, "400 °C": {"r²SCAN": -13.8, "PBEsol": -10.6, "RPBE": -7.7, "spread": 6.1}}}, "log10 of the defect's own diffusion coefficient at 300 °C, in cm²/s": {"r²SCAN": -33.5, "PBEsol": -29.8, "RPBE": -26.3}, "limiting saddle, in r²SCAN": {"moving atoms": [{"element": "Al", "off the straight line": 0.04, "neighbours": {"Al": "2 at 2.64, 2 at 2.68, 1 at 2.91, 1 at 3.27", "Lu": "1 at 2.93"}, "Bader charge": -0.02, "Bader volume": 19.6}], "structure": {"elements, in order": "Al81Lu26", "positions": [[-0.0001, -0.3732, 0.262], [2.0449, 1.9964, -0.0191], [2.1543, -0.0903, 2.057], [-0.0001, 1.979, 6.0881], [2.0747, 2.0166, 4.1973], [2.0465, 0.0042, 6.1634], [-0.0001, 1.9806, 10.537], [2.0708, 2.0618, 8.3128], [2.0417, 0.0043, 10.4647], [-0.0001, 6.29, 2.0815], [2.0838, 6.2526, 0.0037], [2.0605, 4.1265, 2.0807], [-0.0001, 6.2754, 6.2345], [2.0816, 6.2568, 4.1501], [2.0795, 4.1576, 6.2302], [-0.0001, 6.2667, 10.3901], [2.0614, 6.2424, 8.3169], [2.0737, 4.1506, 10.4068], [-0.0001, 11.7336, 3.5105], [2.1318, 10.4163, -0.0158], [2.0975, 8.3682, 2.075], [-0.0001, 10.5214, 6.152], [2.1768, 10.4013, 4.1794], [2.0724, 8.3366, 6.2188], [-0.0001, 10.486, 10.458], [2.0719, 10.4369, 8.3106], [2.0695, 8.3375, 10.4092], [4.1158, 2.0661, 2.0774], [6.2398, 2.0995, 0.0011], [6.2398, 0.0052, 2.0763], [4.1479, 2.0785, 6.2318], [6.2398, 2.1015, 4.1489], [6.2398, -0.0018, 6.2598], [4.1419, 2.0747, 10.4086], [6.2398, 2.0837, 8.3217], [6.2398, -0.0082, 10.3757], [4.1542, 6.2391, 2.0744], [6.2398, 6.2301, -0.014], [6.2398, 4.1569, 2.075], [4.1454, 6.2368, 6.2436], [6.2398, 6.2286, 4.1689], [6.2398, 4.1555, 6.2452], [4.1467, 6.2362, 10.3939], [6.2398, 6.2343, 8.3205], [6.2398, 4.1575, 10.3951], [4.1983, 10.4025, 2.0775], [6.2398, 10.3742, -0.0074], [6.2398, 8.2908, 2.0734], [4.1613, 10.4025, 6.2409], [6.2398, 10.375, 4.16], [6.2398, 8.315, 6.2493], [4.1435, 10.4011, 10.397], [6.2398, 10.3951, 8.3189], [6.2398, 8.3169, 10.3877], [8.3638, 2.0661, 2.0774], [10.4346, 1.9965, -0.0191], [10.3254, -0.0904, 2.057], [8.3318, 2.0785, 6.2318], [10.405, 2.0167, 4.1974], [10.4332, 0.0042, 6.1634], [8.3377, 2.0747, 10.4086], [10.4088, 2.0618, 8.3128], [10.4379, 0.0043, 10.4647], [8.3254, 6.2391, 2.0744], [10.3958, 6.2526, 0.0037], [10.4192, 4.1266, 2.0807], [8.3342, 6.2368, 6.2436], [10.398, 6.2568, 4.1501], [10.4001, 4.1576, 6.2301], [8.3329, 6.2362, 10.3939], [10.4182, 6.2424, 8.3169], [10.4059, 4.1506, 10.4068], [8.2814, 10.4024, 2.0775], [10.3478, 10.4162, -0.0158], [10.3821, 8.3682, 2.0749], [8.3183, 10.4025, 6.2409], [10.3028, 10.4013, 4.1793], [10.4072, 8.3366, 6.2188], [8.3361, 10.4011, 10.397], [10.4077, 10.4369, 8.3106], [10.4101, 8.3375, 10.4092], [-0.0001, 1.8259, 2.1166], [-0.0001, 0.0208, 8.3085], [-0.0001, 4.2203, -0.02], [-0.0001, 4.2178, 4.1849], [-0.0001, 4.1395, 8.3129], [-0.0001, 8.3624, 0.0212], [-0.0001, 8.3921, 4.1251], [-0.0001, 8.358, 8.3101], [4.2337, -0.0098, -0.0204], [4.2363, -0.0033, 4.1734], [4.162, 0.0024, 8.3207], [4.1607, 4.1602, -0.0007], [4.166, 4.1664, 4.1558], [4.1387, 4.1467, 8.3209], [4.1696, 8.3096, -0.0076], [4.1786, 8.3029, 4.1593], [4.1326, 8.3326, 8.3174], [8.246, -0.0098, -0.0204], [8.2434, -0.0033, 4.1734], [8.3177, 0.0024, 8.3207], [8.3189, 4.1602, -0.0007], [8.3136, 4.1664, 4.1558], [8.3409, 4.1467, 8.3209], [8.31, 8.3096, -0.0076], [8.301, 8.3029, 4.1593], [8.347, 8.3326, 8.3174]]}}}}, "for reference, copper's vacancy, calculated alike": {"migration barrier, eV": {"r²SCAN": 0.81, "PBEsol": 0.82, "RPBE": 0.69}, "activation energy, with its formation, eV": {"r²SCAN": 1.96, "PBEsol": 2.07, "RPBE": 1.68}}, "run_times": ["r²SCAN relaxation of the crystal, and its stresses in each functional, in our DFT code (4 atoms): 30 s on 16 vCPUs (AMD EPYC).", "r²SCAN relaxation in our DFT code (108 atoms): 10 s on 16 vCPUs (AMD EPYC).", "r²SCAN single point, with a search for lower electronic states, in our DFT code (108 atoms): 158 s on 16 vCPUs (AMD EPYC).", "PBEsol single point, with a search for lower electronic states, in our DFT code, 6 runs (107 to 108 atoms): 10 to 21 s each on one H200.", "RPBE single point, with a search for lower electronic states, in our DFT code, 6 runs (107 to 108 atoms): 10 to 16 s each on one H200.", "r²SCAN vibrations in our DFT code, 4 runs (107 to 108 atoms): 9 to 263 s each on one H200.", "search for forms and paths on a learned potential (107 atoms): 511 s on 16 vCPUs (AMD EPYC).", "r²SCAN single points on proposed structures in our DFT code, 2 runs (107 atoms): 7 to 11 s each on one H200.", "r²SCAN relaxation in our DFT code, 3 runs (107 atoms): 7 to 10 s each on one H200.", "r²SCAN climbing-image elastic band in our DFT code, 2 runs (107 atoms): 17 to 21 s each on one H200.", "r²SCAN single point, with a search for lower electronic states, in our DFT code, 5 runs (107 atoms): 12 to 16 s each on one H200."]}